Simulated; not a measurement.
{"material": "P-4m2 Ga₂AsP(112) [zincblende (110)] on R-3m RbSmO₂(10-14)", "family": "junctions of semiconductors and insulators", "design": {"substrate": "RbSmO2", "film": "Ga2AsP", "fit": 1}, "method": "One abrupt interface between two stoichiometric slabs in vacuum, at 0 K, with the film strained to the substrate. Indices are on the axes of each space group's standard setting. Each crystal was relaxed beforehand in r²SCAN+rVV10 in VASP. The learned potential PET-MAD ranked its faces and endings, and with D3 chose the arrangement, and but for magnetic metals and some other magnets set the film's thinning and inner displacements and each slab's far face, which DFT holds as they are. r²SCAN+rVV10 in our DFT code (PAW, 480 eV, dipole correction) relaxed up to 6 Å on each side of the interface, and the same atoms of each slab alone, for up to three pairs of endings. The values are those of the pair with the highest work of separation less the cost of its two cuts, which is the potential's less what the bare slabs gain in DFT. Band edges are those of the unstrained bulk crystals in HSE06, plus any spin–orbit shift from r²SCAN in VASP, lined up by the atoms' potentials in each slab's middle, and followed to the interface along any field there.", "check_against_measurements": {"summary": "The valence offsets were compared with published measurements on 103 pairs, whatever face was measured, and the conduction offsets on 40, many of them derived from measured gaps. They were 0.91 and 0.93 eV off (root mean square). Half of the valence offsets were within 0.38 eV, but 19 missed by over 1 eV, and the worst by 3.9 eV. Sorted afterwards, those with a face that is said to be made neutral by a partly filled plane, or with a warning of a field, did no better than predicting no change, and those with a gap of over 6 eV were about 1.2 eV off. The work and the dipole are unchecked. About a fifth of the library was added after this comparison: most of its magnets, ordered alloys and semimetals, every crystal of over 24 atoms, and those with Pr, Nd or a noble gas.", "properties": {"valence offset": {"bar": "missed, with a mean error in a change of 0.92 eV, against a bar of 0.35 and 1.76 for predicting no change", "least_change_taken_as_resolved": "0.95 eV"}, "conduction offset": {"bar": "missed, with a mean error in a change of 0.70 eV, against a bar of 0.35 and 1.42 for predicting no change", "least_change_taken_as_resolved": "0.95 eV"}}}, "known_limit": "Where our DFT code holds a lanthanide's 4f shell in the core, it uses pslibrary's PAW files with an added f projector. That projector was set by agreement with VASP, so a repeat in VASP isn't wholly independent.", "warnings": ["The 4f electrons of Sm are held in the core, as for a trivalent atom, by pslibrary's PAW files with an added f projector that was set by agreement with VASP.", "Ga₂AsP is a small ordered cell, which stands for a crystal whose mixed atoms are usually disordered. Its gap and band edges may differ from a random one's by a few tenths of an eV.", "Nothing tests how far the two crystals would react in time, or whether this interface could be grown. Other faces, endings or oxygen contents can give very different values."], "substrate": {"formula": "RbSmO2", "space_group": "R-3m", "lattice_lengths_A": [3.572, 3.572, 19.51], "face": "(10-14)", "cells_in_the_ending": 1, "outer_planes_before_relaxing": "RbSmO, O at 0.5 Å, RbSmO at 2.8 Å", "on_the_relaxed_bare_face": "each element's outermost atom lies at a depth of 0.0 Å for Rb, 0.2 Å for O and 0.4 Å for Sm", "hse06_gap_eV": 4.88, "r2scan_rvv10_gap_without_spin_orbit_coupling_eV": 3.89, "spin_orbit_coupling_included": true, "bare_ionisation_energy_eV": 4.72, "bare_electron_affinity_eV": -0.17}, "film": {"formula": "Ga2AsP", "space_group": "P-4m2", "lattice_lengths_A": [3.912, 3.912, 5.561], "face": "(112)", "cells_in_the_ending": 1, "outer_planes_before_relaxing": "Ga₂AsP, Ga₂AsP at 2.0 Å", "on_the_relaxed_bare_face": "each element's outermost atom lies at a depth of 0.0 Å for As, 0.1 Å for P and 0.7 Å for Ga", "note": "The lattice lengths are the unstrained crystal's, and the bare levels the strained film's.", "hse06_gap_eV": 1.76, "r2scan_rvv10_gap_without_spin_orbit_coupling_eV": 1.45, "spin_orbit_coupling_included": true, "bare_ionisation_energy_eV": 5.33, "bare_electron_affinity_eV": 3.57}, "fit": "2 cells of Ga₂AsP(112) on 3 of RbSmO₂(10-14), with [11-1] along [20-2-1], in 82.5 Å² and 180 atoms; the film is strained by −1.8% and −3.2% in the plane and +1.7% along its normal", "values": {"valence_offset_eV": 1.47, "conduction_offset_eV": -1.66, "work_of_separation_J_per_m2": 0.62, "shortest_distance_across_A": 1.85, "interface_dipole_eV": 2.08, "alignment": "straddling (type I), with the lower conduction edge in Ga₂AsP and the higher valence edge in Ga₂AsP"}, "standard_errors": {}, "definitions": {"valence_offset_eV": "The film's valence edge less the substrate's.", "conduction_offset_eV": "The film's conduction edge less the substrate's.", "work_of_separation_J_per_m2": "The energy to part the interface into two relaxed slabs, with the film still strained.", "shortest_distance_across_A": "The shortest distance between an atom of the substrate and one of the film.", "interface_dipole_eV": "How far joining raises the film's levels against the substrate's, from where a common vacuum level puts them."}, "search": ["the learned potential PET-MAD, with D3's dispersion, relaxed 32 placings, and has a work of separation of 0.62 J/m² for this one", "RbSmO₂ ends, before relaxing and in one cell of its face, in RbSmO, O at 0.5 Å, RbSmO at 2.8 Å", "Ga₂AsP ends, before relaxing and in one cell of its face, in Ga₂AsP, Ga₂AsP at 2.0 Å", "Ga₂AsP's indices are on its ordered cell's axes, and its (112) is the (110) face of its parent zincblende", "the potential has no spin, and was given Y in place of Sm"], "other_endings": [], "bonding": "shortest distance across 1.85 Å (Ga–O, the film's atom first); contacts within 1.17 times their covalent radii and 0.7 Å of both atoms' shortest: Ga–O 1.2 per nm² at 1.85 Å, As–Sm 3.6 per nm² at 3.11–3.52 Å, P–Rb 3.6 per nm² at 3.14–3.36 Å, Ga–Rb 1.2 per nm² at 3.81 Å", "structure": {"cell_A": [[0.0, 7.701, 0.0], [-10.716, 0.0, 0.0], [0.0, 0.0, 56.0]], "symbols": "O Rb Sm O O Rb Sm O O Rb Sm O O Rb Sm O O Rb Sm O O Rb Sm O O Rb Sm O O Rb Sm O O Rb Sm O O Rb Sm O O Rb Sm O O Rb Sm O O Rb Sm O O Rb Sm O O Rb Sm O O Rb Sm O O Rb Sm O O Rb Sm O O Rb Sm O O Rb Sm O O Rb Sm O Ga As P Ga Ga As P Ga Ga As P Ga Ga As P Ga Ga As P Ga Ga As P Ga Ga As P Ga Ga As P Ga Ga As P Ga Ga As P Ga Ga As P Ga Ga As P Ga Ga As P Ga Ga As P Ga Ga As P Ga Ga As P Ga Ga As P Ga Ga As P Ga Ga As P Ga Ga As P Ga Ga As P Ga Ga As P Ga Ga As P Ga Ga As P Ga", "substrate_atoms": 84, "positions_from_the_learned_potential_A": [[-5.36, 0.28, 7.69], [-7.14, 5.52, 7.44], [-7.15, 1.64, 7.93], [-5.36, 3.22, 8.04], [-7.14, 1.85, 10.09], [-5.35, 7.12, 10.31], [-5.36, 3.37, 10.3], [-7.14, 4.83, 10.58], [-5.36, 3.38, 12.61], [-7.14, 1.07, 12.85], [-7.14, 4.92, 12.85], [-5.36, 6.47, 13.09], [-3.57, 5.03, 15.22], [-5.36, 2.73, 15.46], [-5.36, 6.58, 15.46], [-7.14, 0.43, 15.7], [-5.36, 6.69, 17.84], [-7.14, 4.39, 18.08], [-7.14, 0.54, 18.08], [-5.36, 2.08, 18.32], [-3.57, 0.63, 20.34], [-5.38, 6.0, 20.63], [-5.37, 2.11, 20.59], [-7.15, 3.59, 20.83], [-5.37, 2.2, 22.84], [-7.08, 7.6, 23.43], [-7.16, 3.76, 23.03], [-5.36, 5.09, 23.21], [-1.79, 0.28, 7.69], [-3.56, 5.52, 7.44], [-3.58, 1.64, 7.93], [-1.79, 3.22, 8.04], [-3.57, 1.85, 10.09], [-1.78, 7.12, 10.31], [-1.79, 3.37, 10.3], [-3.57, 4.83, 10.58], [-1.79, 3.38, 12.61], [-3.57, 1.07, 12.85], [-3.57, 4.92, 12.85], [-1.79, 6.47, 13.09], [-0.0, 5.03, 15.22], [-1.79, 2.73, 15.46], [-1.79, 6.58, 15.46], [-3.57, 0.43, 15.7], [-1.79, 6.69, 17.84], [-3.57, 4.39, 18.08], [-3.57, 0.54, 18.08], [-1.79, 2.08, 18.32], [-0.01, 0.63, 20.33], [-1.74, 6.05, 20.73], [-1.78, 2.14, 20.65], [-3.55, 3.64, 20.92], [-1.78, 2.26, 22.88], [-3.64, 0.0, 23.24], [-3.71, 3.63, 23.14], [-1.6, 5.04, 24.11], [-8.93, 0.28, 7.69], [-10.71, 5.52, 7.44], [-0.0, 1.64, 7.93], [-8.93, 3.22, 8.04], [-0.0, 1.85, 10.09], [-8.93, 7.12, 10.31], [-8.93, 3.37, 10.3], [-0.0, 4.83, 10.58], [-8.93, 3.38, 12.61], [-10.72, 1.07, 12.85], [-10.72, 4.92, 12.85], [-8.93, 6.47, 13.09], [-7.14, 5.03, 15.22], [-8.93, 2.73, 15.46], [-8.93, 6.58, 15.46], [-10.72, 0.43, 15.7], [-8.93, 6.69, 17.84], [-10.72, 4.39, 18.08], [-10.72, 0.54, 18.08], [-8.93, 2.08, 18.32], [-7.13, 0.63, 20.33], [-8.93, 6.02, 20.63], [-8.93, 2.08, 20.61], [-0.03, 3.63, 20.93], [-8.92, 2.17, 22.85], [-10.7, 7.58, 23.7], [-10.59, 3.64, 23.15], [-8.93, 5.1, 23.14], [-10.31, 6.96, 47.86], [-0.73, 1.24, 48.56], [-0.69, 5.02, 48.43], [-10.22, 3.15, 47.83], [-1.84, 5.02, 46.36], [-8.55, 7.0, 46.25], [-8.55, 3.13, 46.21], [-1.8, 1.25, 46.32], [-9.89, 3.12, 44.27], [-0.55, 5.08, 44.28], [-0.53, 1.21, 44.29], [-9.86, 7.02, 44.21], [-1.82, 1.19, 42.31], [-8.55, 3.15, 42.27], [-8.54, 7.0, 42.27], [-1.82, 5.1, 42.23], [-9.86, 6.98, 40.31], [-0.52, 1.23, 40.28], [-0.5, 5.08, 40.28], [-9.86, 3.18, 40.24], [-1.82, 5.06, 38.32], [-8.55, 7.02, 38.28], [-8.54, 3.17, 38.28], [-1.82, 1.27, 38.24], [-9.86, 3.15, 36.33], [-0.52, 5.1, 36.29], [-0.5, 1.25, 36.29], [-9.86, 7.05, 36.25], [-1.82, 1.23, 34.33], [-8.55, 3.19, 34.29], [-8.54, 7.04, 34.29], [-1.82, 5.14, 34.25], [-9.86, 7.02, 32.34], [-0.52, 1.27, 32.3], [-0.5, 5.12, 32.3], [-9.86, 3.22, 32.26], [-1.76, 5.09, 30.26], [-8.59, 7.02, 30.3], [-8.57, 3.21, 30.29], [-1.83, 1.31, 30.3], [-9.86, 3.22, 28.29], [-0.62, 5.1, 28.07], [-0.49, 1.3, 28.35], [-9.94, 7.03, 28.27], [-2.18, 1.23, 26.78], [-8.69, 3.16, 26.05], [-8.65, 7.11, 26.27], [-2.08, 5.1, 25.91], [-4.95, 6.96, 47.86], [-6.09, 1.24, 48.56], [-6.05, 5.02, 48.43], [-4.86, 3.15, 47.83], [-7.2, 5.02, 46.36], [-3.2, 7.0, 46.25], [-3.19, 3.13, 46.21], [-7.15, 1.25, 46.32], [-4.53, 3.12, 44.27], [-5.9, 5.08, 44.28], [-5.89, 1.21, 44.29], [-4.51, 7.02, 44.21], [-7.18, 1.19, 42.31], [-3.2, 3.15, 42.27], [-3.18, 7.0, 42.27], [-7.18, 5.1, 42.23], [-4.5, 6.98, 40.31], [-5.87, 1.23, 40.28], [-5.86, 5.08, 40.28], [-4.5, 3.18, 40.24], [-7.18, 5.06, 38.32], [-3.2, 7.02, 38.28], [-3.18, 3.17, 38.28], [-7.18, 1.27, 38.24], [-4.5, 3.15, 36.33], [-5.87, 5.1, 36.29], [-5.86, 1.25, 36.29], [-4.5, 7.05, 36.25], [-7.18, 1.23, 34.33], [-3.2, 3.19, 34.29], [-3.18, 7.04, 34.29], [-7.18, 5.14, 34.25], [-4.5, 7.02, 32.34], [-5.87, 1.27, 32.3], [-5.86, 5.12, 32.3], [-4.5, 3.22, 32.26], [-7.19, 5.09, 30.38], [-3.17, 7.03, 30.32], [-3.17, 3.22, 30.3], [-7.23, 1.29, 30.33], [-4.46, 3.17, 28.32], [-5.86, 5.11, 28.36], [-5.82, 1.28, 28.44], [-4.47, 7.06, 28.3], [-7.49, 1.28, 26.89], [-3.45, 3.1, 26.13], [-3.36, 7.06, 26.26], [-7.58, 5.15, 26.74]], "relaxed_positions_A": [[-5.36, 0.28, 7.69], [-7.14, 5.52, 7.44], [-7.15, 1.64, 7.93], [-5.36, 3.22, 8.04], [-7.14, 1.85, 10.09], [-5.35, 7.12, 10.31], [-5.36, 3.37, 10.3], [-7.14, 4.83, 10.58], [-5.36, 3.38, 12.61], [-7.14, 1.07, 12.85], [-7.14, 4.92, 12.85], [-5.36, 6.47, 13.09], [-3.57, 5.03, 15.22], [-5.36, 2.73, 15.46], [-5.36, 6.58, 15.46], [-7.14, 0.43, 15.7], [-5.36, 6.69, 17.84], [-7.14, 4.39, 18.08], [-7.14, 0.54, 18.08], [-5.36, 2.08, 18.32], [-3.56, 0.63, 20.44], [-5.37, 6.04, 20.67], [-5.35, 2.16, 20.67], [-7.14, 3.71, 20.93], [-5.34, 2.29, 22.99], [-7.09, 7.7, 23.52], [-7.14, 3.89, 23.18], [-5.33, 5.28, 23.31], [-1.79, 0.28, 7.69], [-3.56, 5.52, 7.44], [-3.58, 1.64, 7.93], [-1.79, 3.22, 8.04], [-3.57, 1.85, 10.09], [-1.78, 7.12, 10.31], [-1.79, 3.37, 10.3], [-3.57, 4.83, 10.58], [-1.79, 3.38, 12.61], [-3.57, 1.07, 12.85], [-3.57, 4.92, 12.85], [-1.79, 6.47, 13.09], [0.0, 5.03, 15.22], [-1.79, 2.73, 15.46], [-1.79, 6.58, 15.46], [-3.57, 0.43, 15.7], [-1.79, 6.69, 17.84], [-3.57, 4.39, 18.08], [-3.57, 0.54, 18.08], [-1.79, 2.08, 18.32], [-0.01, 0.62, 20.44], [-1.75, 6.09, 20.72], [-1.77, 2.16, 20.72], [-3.54, 3.74, 20.99], [-1.77, 2.29, 23.02], [-3.63, 0.05, 23.35], [-3.65, 3.76, 23.28], [-1.65, 5.12, 24.34], [-8.93, 0.28, 7.69], [-10.71, 5.52, 7.44], [-0.0, 1.64, 7.93], [-8.93, 3.22, 8.04], [-0.0, 1.85, 10.09], [-8.93, 7.12, 10.31], [-8.93, 3.37, 10.3], [-0.0, 4.83, 10.58], [-8.93, 3.38, 12.61], [-10.72, 1.07, 12.85], [-10.72, 4.92, 12.85], [-8.93, 6.47, 13.09], [-7.14, 5.03, 15.22], [-8.93, 2.73, 15.46], [-8.93, 6.58, 15.46], [-10.72, 0.43, 15.7], [-8.93, 6.69, 17.84], [-10.72, 4.39, 18.08], [-10.72, 0.54, 18.08], [-8.93, 2.08, 18.32], [-7.13, 0.64, 20.44], [-8.93, 6.05, 20.69], [-8.93, 2.13, 20.7], [-0.01, 3.73, 21.03], [-8.91, 2.24, 23.01], [-10.69, 7.66, 23.74], [-10.61, 3.74, 23.31], [-8.94, 5.28, 23.27], [-10.37, 7.02, 48.06], [-0.79, 1.29, 48.76], [-0.75, 5.08, 48.63], [-10.28, 3.2, 48.03], [-1.89, 5.08, 46.56], [-8.61, 7.06, 46.45], [-8.61, 3.18, 46.41], [-1.85, 1.31, 46.52], [-9.95, 3.17, 44.47], [-0.6, 5.13, 44.48], [-0.59, 1.27, 44.49], [-9.92, 7.08, 44.41], [-1.88, 1.24, 42.51], [-8.61, 3.2, 42.47], [-8.6, 7.05, 42.47], [-1.88, 5.15, 42.43], [-9.92, 7.03, 40.52], [-0.57, 1.29, 40.48], [-0.56, 5.14, 40.48], [-9.92, 3.24, 40.44], [-1.88, 5.12, 38.52], [-8.61, 7.07, 38.48], [-8.6, 3.22, 38.48], [-1.88, 1.32, 38.44], [-9.92, 3.2, 36.53], [-0.57, 5.16, 36.49], [-0.56, 1.3, 36.49], [-9.92, 7.11, 36.45], [-1.88, 1.28, 34.53], [-8.61, 3.24, 34.49], [-8.6, 7.09, 34.49], [-1.88, 5.19, 34.45], [-9.92, 7.07, 32.54], [-0.57, 1.32, 32.5], [-0.56, 5.17, 32.5], [-9.92, 3.28, 32.46], [-1.82, 5.14, 30.46], [-8.66, 7.08, 30.48], [-8.63, 3.26, 30.48], [-1.89, 1.36, 30.48], [-9.91, 3.28, 28.47], [-0.69, 5.16, 28.27], [-0.54, 1.35, 28.52], [-9.98, 7.09, 28.43], [-2.24, 1.3, 26.95], [-8.76, 3.21, 26.23], [-8.71, 7.18, 26.42], [-2.16, 5.18, 26.12], [-5.01, 7.02, 48.06], [-6.15, 1.29, 48.76], [-6.11, 5.08, 48.63], [-4.92, 3.2, 48.03], [-7.25, 5.08, 46.56], [-3.25, 7.06, 46.45], [-3.25, 3.18, 46.41], [-7.21, 1.31, 46.52], [-4.59, 3.17, 44.47], [-5.96, 5.13, 44.48], [-5.94, 1.27, 44.49], [-4.56, 7.08, 44.41], [-7.24, 1.24, 42.51], [-3.25, 3.2, 42.47], [-3.24, 7.05, 42.47], [-7.24, 5.15, 42.43], [-4.56, 7.03, 40.52], [-5.93, 1.29, 40.48], [-5.92, 5.14, 40.48], [-4.56, 3.24, 40.44], [-7.24, 5.12, 38.52], [-3.25, 7.07, 38.48], [-3.24, 3.22, 38.48], [-7.24, 1.32, 38.44], [-4.56, 3.2, 36.53], [-5.93, 5.16, 36.49], [-5.92, 1.3, 36.49], [-4.56, 7.11, 36.45], [-7.24, 1.28, 34.53], [-3.25, 3.24, 34.49], [-3.24, 7.09, 34.49], [-7.24, 5.19, 34.45], [-4.56, 7.07, 32.54], [-5.93, 1.32, 32.5], [-5.92, 5.17, 32.5], [-4.56, 3.28, 32.46], [-7.25, 5.14, 30.58], [-3.24, 7.08, 30.51], [-3.23, 3.27, 30.5], [-7.29, 1.35, 30.52], [-4.51, 3.23, 28.52], [-5.92, 5.17, 28.55], [-5.89, 1.34, 28.64], [-4.54, 7.13, 28.47], [-7.53, 1.34, 27.05], [-3.53, 3.17, 26.33], [-3.44, 7.13, 26.43], [-7.64, 5.21, 26.92]], "largest_force_eV_per_A": 0.054}, "run_times": ["structure search with the learned potential PET-MAD and D3 (180 atoms): 339 s on 16 vCPUs (AMD EPYC).", "r²SCAN+rVV10 potentials and edges of a bulk crystal in our DFT code, 2 runs (4 atoms): 6 to 7 s each on 16 vCPUs (Intel Xeon).", "HSE06 band edges of a bulk crystal in our DFT code (4 atoms): 40 s on 16 vCPUs (AMD EPYC).", "HSE06 band edges of a bulk crystal in our DFT code (4 atoms): 6 s on 16 vCPUs (AMD EPYC).", "r²SCAN+rVV10 relaxation of a slab in our DFT code, 3 runs (84 to 180 atoms): 160 to 1,300 s each on 16 vCPUs (AMD EPYC, Intel Xeon).", "r²SCAN+rVV10 single point of a slab in our DFT code, 3 runs (84 to 180 atoms): 57 to 367 s each on 16 vCPUs (AMD EPYC)."]}